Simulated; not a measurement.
{"film": "amorphous In–Zn oxide (In:Zn = 1:1)", "defect": "one added F", "series": "Added F atoms in amorphous In–Zn oxide (In:Zn = 1:1), from site to site", "method": "Plane-wave PAW DFT in our DFT code, at the one k-point (¼, ¼, ¼) and at the film's own fixed lattice. r²SCAN found the structures, with the middle of a smooth cutoff at 330 eV in the searches and then at 540 eV. HSE06, DD-PBE0 and HISS are single points at those structures, at 510 eV. DD-PBE0 has 1/ε∞ = 0.248 of exact exchange, by the film's calculated ε∞, and HISS is a double range-separated hybrid. An even number of electrons was relaxed without spin, and then tested for a lower magnetic state in r²SCAN, but not in the hybrids. \"HSE06, relaxed\" is no single point, but has each structure converged again in HSE06. At each charge DFT relaxed starting structures about the site. Where a first round of those gave a form of the wanted sort, with an even number of electrons, a learned potential proposed more. The lowest form of that sort was taken, which needn't be the lowest in the cell. Where hops were searched, it then settled, step by step, into any lower minimum that it reaches with its charge kept, either over less than 0.2 eV or, if that minimum is no hop away, by a way no higher than its lowest hop. The film wasn't annealed about it. Only the ion F⁻ was searched, between the film's atoms or in the place of an O that it pushes out. The first starts lay within about 3.5 Å of the chosen O, and were followed wherever they relaxed to. A hop moves the defect by over 1.5 Å, or changes which anions are bonded to each other. It keeps its charge all the way, and in r²SCAN has a barrier back of at least 0.15 eV. Ways on which the charge leaves for a band weren't aimed at, and don't count. A move of under 2.5 Å counts only if the ion both loses a metal and gains one. Changing places with an O was hardly searched. A hop may only cross the void that it's in, and leaving that can take several times as much, so the lowest doesn't show how mobile it is. A hop's barrier is r²SCAN's highest saddle over the start, with no zero-point energy or correction for images. Where it has several, those within 0.1 eV of that one were tested too, and some lower ones, as where its prefactor is large. Its rate adds the waiting time over any of them that lengthens the wait by a quarter or more in some method. An untested one may still be the slowest. A rate is along that one way, and counts no time in any minimum but the start. A hop's end may fall further. A single hop may be undone, so these aren't the activation energies of diffusion. Climbing-image nudged elastic bands (NEBs) ran towards the likeliest neighbouring minima. A saddle was sought at each hump, and any that converged was relaxed down both sides, until saddles, or NEBs with no hump, joined the two ends, or a few rounds had run. The lowest hops found are given, with each sort of end in turn. Rates are from harmonic transition-state theory with quantum modes and no thermal expansion, times Skodje and Truhlar's tunnelling factor for a parabolic barrier. A prefactor is one saddle's rate divided by exp(−barrier/kT), so it includes the zero-point energy, which the barrier leaves out. Every method's rate has r²SCAN's prefactor, in which any other mode within 15 cm⁻¹ of zero counts as 15. The modes are the whole cell's, at the lower cutoff. Structures and charges are r²SCAN's. A way that was still unjoined after a few rounds of NEBs was dropped, unless those put it under every joined hop, in which case more were run. In, Ga and Zn count as bonded to O, F or N within 2.65, 2.35 and 2.5 Å, and to Cl within 0.35 more. Two anions are bonded within 2.1 Å, or 2.3 with Cl. A metal's count of O leaves out an added O₂. Its bond to O is broken or made if it passes that length by 0.15 Å on both sides.", "film's_making": "The film is modelled by 7 cubic, periodic and stoichiometric cells of 162 atoms, with no surface and no hydrogen of their own. A learned potential cooled each from a melt, at 10 K/ps from 1,900 to 700 K, at no pressure. 5 more of this film's cells were dropped for beginning to crystallise. r²SCAN relaxed the cells to zero pressure, though a cube keeps a shear stress of about 1 GPa, and aged them: it put a vacancy (neutral, and +2) or a proton at each O, or a hydride beside each metal atom, relaxed, undid that and relaxed again, and kept any form that was over 0.04 eV lower with no O–O or metal–metal bond. A wider search can still find lower ones. A sputtered or ALD film isn't made so, and its structure may differ.", "known_errors": "At 14 sites of seven such defects in two compositions, r²SCAN's search was repeated with about twice the starts and paths. Two, of F and Cl in an O's place, found lower starts and hadn't ended. Of the others' 14 lowest barriers, eight stayed within 0.05 eV, and six fell, by 3 to 23%, so a lower hop is often missed. Converged again in cells four times as large, in r²SCAN at the lower cutoff, 13 barriers moved by 0.06 eV (root mean square; 4% of their mean), and one of them by about 20%. Another, which moves 26 atoms, didn't converge there. At the same structures, 94 r²SCAN barriers, none of them O₂'s, differed in VASP by 0.05 eV (root mean square; 4% of their mean), and the oxide ion's by 9%. Against the RPA at the same structures, 131 barriers of F, Cl, N₂ and the oxide ion differed by 8% in r²SCAN, 4% in HSE06, 5% in DD-PBE0 and 14% in HISS (root mean squares, over their mean of 1.3 eV). These defects' prefactors weren't tested, and nor was the harmonic approximation.", "lab_check": "We know of no measured barrier or rate that is surely this defect's, so these values are unchecked.", "cell": {"atoms": "In36 Zn36 O90", "side_Å": 12.79, "film's_density_g/cm³": 6.32}, "site": "cell 5, site 105, an O that was chosen at random, apart from its cell's others", "charges": [{"charge": "−1", "start": {"it_is": "a fluoride ion", "its_anions": [{"atom": "F", "its_metals_(and_how_many_O_each_has)": "Zn at 2.06 Å (3 O), In at 2.40 Å (4 O), In at 2.46 Å (5 O)", "Bader_charge_e": -0.81}]}, "search": "21 relaxations at neighbouring places, 29 NEBs and 31 saddles, some of which may be the same", "hops": [{"hop": "F moves to another place", "its_move_Å": 4.88, "its_metals": {"kept": "none", "lost": "In2Zn", "gained": "Zn2"}, "saddles_on_the_way": 1, "film's_change": {"furthest_move": "F by 4.88 Å", "move_over_0.5_Å": "1 F, 1 O, 1 In and 1 Zn", "bonds_broken": "2 In–O", "bonds_made": "3 In–O and 1 Zn–O"}, "saddle": {"its_unstable_mode_moves_most": "F", "its_anions": [{"atom": "F", "its_metals_(and_how_many_O_each_has)": "Zn at 2.09 Å (4 O), Zn at 2.18 Å (4 O), In at 2.25 Å (4 O)", "Bader_charge_e": -0.81}], "atoms_within_3.5_Å_of_the_moving_F_xyz": "F 0.00 0.00 0.00; Zn 1.85 -0.60 -0.78; Zn -0.61 2.09 -0.03; In -1.79 -0.71 1.17; O -2.33 0.94 0.02; O 0.78 -2.08 -1.38; O 2.47 0.83 0.45; O -0.14 1.92 1.90; O -0.55 -2.31 1.64; Zn 0.45 -3.01 0.19; In 1.71 1.06 2.34; Zn -2.85 -0.09 -1.56; O 0.78 3.00 -1.30; Zn 2.46 2.10 -1.13", "imaginary_wavenumber_cm⁻¹": 36}, "end": {"it_is": "a fluoride ion", "its_anions": [{"atom": "F", "its_metals_(and_how_many_O_each_has)": "Zn at 2.08 Å (4 O), Zn at 2.08 Å (4 O)", "Bader_charge_e": -0.81}]}, "end_over_the_start_eV": {"r²SCAN": 0.42, "HSE06": 0.44, "DD-PBE0": 0.45, "HISS": 0.51, "HSE06, relaxed": 0.42}, "barrier_eV": {"r²SCAN": 0.87, "HSE06": 0.94, "DD-PBE0": 0.94, "HISS": 0.95, "HSE06, relaxed": 0.94}, "barrier's_range_across_methods": {"eV": 0.09, "percent_of_their_mean": 9}, "zero-point_change_eV": 0.0, "rates": {"100 °C": {"prefactor_THz": 1.0, "log10_of_the_rate_per_second": {"r²SCAN": 0.3, "HSE06": -0.7, "DD-PBE0": -0.7, "HISS": -0.9, "HSE06, relaxed": -0.6}, "range_in_decades": 1.2}, "250 °C": {"prefactor_THz": 1.0, "log10_of_the_rate_per_second": {"r²SCAN": 3.7, "HSE06": 2.9, "DD-PBE0": 2.9, "HISS": 2.8, "HSE06, relaxed": 3.0}, "range_in_decades": 0.8}, "400 °C": {"prefactor_THz": 1.0, "log10_of_the_rate_per_second": {"r²SCAN": 5.5, "HSE06": 5.0, "DD-PBE0": 5.0, "HISS": 4.9, "HSE06, relaxed": 5.0}, "range_in_decades": 0.6}}}, {"hop": "F moves to another place", "its_move_Å": 4.59, "its_metals": {"kept": "none", "lost": "In2Zn", "gained": "InZn"}, "saddles_on_the_way": 1, "film's_change": {"furthest_move": "F by 4.59 Å", "move_over_0.5_Å": "1 F, 1 O and 1 In", "bonds_broken": "1 In–O and 1 Zn–O", "bonds_made": "2 In–O"}, "saddle": {"its_unstable_mode_moves_most": "F", "its_anions": [{"atom": "F", "its_metals_(and_how_many_O_each_has)": "In at 2.09 Å (5 O), In at 2.10 Å (4 O)", "Bader_charge_e": -0.8}], "atoms_within_3.5_Å_of_the_moving_F_xyz": "F 0.00 0.00 0.00; In 1.67 1.24 0.26; In -1.64 -0.66 -1.14; O 1.54 -0.59 1.72; O -0.42 -2.33 -0.69; O 0.02 2.46 -0.49; Zn 0.47 -2.27 1.13; O -2.51 0.66 0.15; In -1.45 2.16 1.04; O -1.12 0.55 -2.72; O 2.31 1.02 -1.74; O -0.81 1.22 2.90; Zn -0.51 2.39 -2.40", "imaginary_wavenumber_cm⁻¹": 89}, "end": {"it_is": "a fluoride ion", "its_anions": [{"atom": "F", "its_metals_(and_how_many_O_each_has)": "Zn at 2.11 Å (5 O), In at 2.25 Å (4 O)", "Bader_charge_e": -0.81}]}, "end_over_the_start_eV": {"r²SCAN": 0.57, "HSE06": 0.58, "DD-PBE0": 0.58, "HISS": 0.57, "HSE06, relaxed": 0.57}, "barrier_eV": {"r²SCAN": 1.34, "HSE06": 1.41, "DD-PBE0": 1.41, "HISS": 1.39, "HSE06, relaxed": 1.39}, "barrier's_range_across_methods": {"eV": 0.06, "percent_of_their_mean": 5}, "zero-point_change_eV": 0.03, "rates": {"100 °C": {"prefactor_THz": 1.3, "log10_of_the_rate_per_second": {"r²SCAN": -6.0, "HSE06": -6.9, "DD-PBE0": -6.9, "HISS": -6.7, "HSE06, relaxed": -6.7}, "range_in_decades": 0.9}, "250 °C": {"prefactor_THz": 1.6, "log10_of_the_rate_per_second": {"r²SCAN": -0.7, "HSE06": -1.4, "DD-PBE0": -1.3, "HISS": -1.2, "HSE06, relaxed": -1.2}, "range_in_decades": 0.6}, "400 °C": {"prefactor_THz": 1.7, "log10_of_the_rate_per_second": {"r²SCAN": 2.2, "HSE06": 1.7, "DD-PBE0": 1.7, "HISS": 1.8, "HSE06, relaxed": 1.8}, "range_in_decades": 0.5}}}], "barriers_of_the_other_hops_that_were_found,_in_r²SCAN_at_the_lower_cutoff_eV": [1.48, 1.54, 1.68, 1.69, 2.02, 2.57], "notes": ["r²SCAN's search also met a minimum 0.54 eV under the start, with the defect 5.2 Å away and 6 of the atoms moved by over 0.5 Å."]}], "note_on_the_runs": "A run of rough relaxations has up to four, with the time of all and the steps of the longest.", "run_times": ["rough r²SCAN relaxations of a search, in our DFT code, 6 runs (163 atoms): 430 to 1,363 s each on 4 vCPUs (AMD EPYC, Intel Xeon).", "rough r²SCAN bands, with their saddles and descents, in our DFT code, 29 runs (163 atoms): 200 to 11,648 s each on 4 vCPUs (AMD EPYC, Intel Xeon).", "r²SCAN saddle search and single point, in our DFT code, 2 runs (163 atoms): 809 to 819 s each on 8 vCPUs (Intel Xeon).", "single points in HSE06, DD-PBE0, HISS, with the search for lower states, in our DFT code, 4 runs (163 atoms): 37 to 61 s each on one H100.", "HSE06 saddle search and single point, in our DFT code, 2 runs (163 atoms): 32 to 40 s each on one H100.", "r²SCAN relaxation and single point, in our DFT code, 2 runs (163 atoms): 542 to 559 s each on 8 vCPUs (Intel Xeon).", "HSE06 relaxation and single point, in our DFT code, 2 runs (163 atoms): 21 to 33 s each on one H100.", "the whole cell's rough r²SCAN force constants, by finite differences, in our DFT code, 3 runs (163 atoms): 207 to 214 s each on one H100."]}